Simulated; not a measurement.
{"material": "R-3c RhF₃(10-14) on R-3 BaSnF₆(01-12)", "family": "junctions of semiconductors and insulators", "design": {"substrate": "BaSnF6", "film": "RhF3", "fit": 1}, "method": "One abrupt interface between two stoichiometric slabs in vacuum, at 0 K, with the film strained to the substrate. Indices are on the axes of each space group's standard setting. Each crystal was relaxed beforehand in r²SCAN+rVV10 in VASP. The learned potential PET-MAD ranked its faces and endings, and with D3 chose the arrangement, and but for magnetic metals and some other magnets set the film's thinning and inner displacements and each slab's far face, which DFT holds as they are. r²SCAN+rVV10 in our DFT code (PAW, 480 eV, dipole correction) relaxed up to 6 Å on each side of the interface, and the same atoms of each slab alone, for up to three pairs of endings. The values are those of the pair with the highest work of separation less the cost of its two cuts, which is the potential's less what the bare slabs gain in DFT. Band edges are those of the unstrained bulk crystals in HSE06, plus any spin–orbit shift from r²SCAN in VASP, lined up by the atoms' potentials in each slab's middle, and followed to the interface along any field there.", "check_against_measurements": {"summary": "The valence offsets were compared with published measurements on 103 pairs, whatever face was measured, and the conduction offsets on 40, many of them derived from measured gaps. They were 0.91 and 0.93 eV off (root mean square). Half of the valence offsets were within 0.38 eV, but 19 missed by over 1 eV, and the worst by 3.9 eV. Sorted afterwards, those with a face that is said to be made neutral by a partly filled plane, or with a warning of a field, did no better than predicting no change, and those with a gap of over 6 eV were about 1.2 eV off. The work and the dipole are unchecked. About a fifth of the library was added after this comparison: most of its magnets, ordered alloys and semimetals, every crystal of over 24 atoms, and those with Pr, Nd or a noble gas.", "properties": {"valence offset": {"bar": "missed, with a mean error in a change of 0.92 eV, against a bar of 0.35 and 1.76 for predicting no change", "least_change_taken_as_resolved": "0.95 eV"}, "conduction offset": {"bar": "missed, with a mean error in a change of 0.70 eV, against a bar of 0.35 and 1.42 for predicting no change", "least_change_taken_as_resolved": "0.95 eV"}}}, "known_limit": "Our DFT code often warns that a k-mesh, which is shifted off Γ, lacks the crystal's symmetry. For 107 bulk crystals with that warning, the HSE06 gaps were within 0.1 eV of VASP's. Its effect on the slabs is untested.", "warnings": ["Nothing tests how far the two crystals would react in time, or whether this interface could be grown. Other faces, endings or oxygen contents can give very different values."], "caution": "Some of these results are doubtful; see the notes after them.", "substrate": {"formula": "BaSnF6", "space_group": "R-3", "lattice_lengths_A": [7.32, 7.32, 7.318], "face": "(01-12)", "cells_in_the_ending": 1, "outer_planes_before_relaxing": "F, F at 0.9 Å, F at 1.3 Å, BaSn at 1.8 Å", "on_the_relaxed_bare_face": "each element's outermost atom lies at a depth of 0.0 Å for F, 1.6 Å for Sn and 1.9 Å for Ba", "hse06_gap_eV": 7.75, "r2scan_rvv10_gap_without_spin_orbit_coupling_eV": 6.27, "spin_orbit_coupling_included": true, "bare_ionisation_energy_eV": 11.05, "bare_electron_affinity_eV": 3.3}, "film": {"formula": "RhF3", "space_group": "R-3c", "lattice_lengths_A": [4.837, 4.837, 13.542], "face": "(10-14)", "cells_in_the_ending": 1, "outer_planes_before_relaxing": "F₂, Rh₂F₂ at 0.9 Å, F₂ at 1.7 Å, F₂ at 2.6 Å", "on_the_relaxed_bare_face": "each element's outermost atom lies at a depth of 0.0 Å for F and 1.0 Å for Rh", "note": "The lattice lengths are the unstrained crystal's, and the bare levels the strained film's.", "hse06_gap_eV": 3.2, "r2scan_rvv10_gap_without_spin_orbit_coupling_eV": 1.43, "spin_orbit_coupling_included": true, "bare_ionisation_energy_eV": 8.82, "bare_electron_affinity_eV": 5.62}, "fit": "1 cell of RhF₃(10-14) on 1 of BaSnF₆(01-12), with [1-210] along [01-1-1], in 35.7 Å² and 120 atoms; the film is strained by +1.9% and +0.9% in the plane and −0.5% along its normal", "values": {"valence_offset_eV": 2.82, "conduction_offset_eV": -1.73, "work_of_separation_J_per_m2": 1.63, "shortest_distance_across_A": 2.0, "interface_dipole_eV": 0.59, "alignment": "straddling (type I), with the lower conduction edge in RhF₃ and the higher valence edge in RhF₃"}, "standard_errors": {}, "definitions": {"valence_offset_eV": "The film's valence edge less the substrate's.", "conduction_offset_eV": "The film's conduction edge less the substrate's.", "work_of_separation_J_per_m2": "The energy to part the interface into two relaxed slabs, with the film still strained.", "shortest_distance_across_A": "The shortest distance between an atom of the substrate and one of the film.", "interface_dipole_eV": "How far joining raises the film's levels against the substrate's, from where a common vacuum level puts them."}, "search": ["the learned potential PET-MAD, with D3's dispersion, relaxed 64 placings of 3 pairs of endings, and has a work of separation of 1.64 J/m² for this one", "BaSnF₆ ends, before relaxing and in one cell of its face, in F, F at 0.9 Å, F at 1.3 Å, BaSn at 1.8 Å", "RhF₃ ends, before relaxing and in one cell of its face, in F₂, Rh₂F₂ at 0.9 Å, F₂ at 1.7 Å, F₂ at 2.6 Å"], "other_endings": ["in the same DFT with RhF₃ ending in F, F at 0.9 Å, Rh₂F₂ at 1.8 Å, F₂ at 2.6 Å (the cut goes through a plane of F₂, and leaves it partly filled, with F), which ranks 0.12 J/m² behind: valence offset +2.91 eV, conduction offset −1.64 eV, dipole +1.33 eV and work of separation 1.61 J/m², with a bare ionisation energy of 9.48 eV for RhF₃ and Rh–F nearest across (its joined cell's furthest atom, of F, moved 2.34 Å; less sure, for states deep in a bare slab's gap and a rearranged joined cell)", "in the same DFT with RhF₃ ending in F₂, Rh₂F₂ at 1.8 Å, F₂ at 2.6 Å, which ranks 0.73 J/m² behind: valence offset +2.00 eV, conduction offset −2.55 eV, dipole +1.07 eV and work of separation 1.03 J/m², with a bare ionisation energy of 10.12 eV for RhF₃ and Rh–F nearest across (its joined cell's furthest atom, of F, moved 0.71 Å; less sure, for states deep in a bare slab's gap)"], "bonding": "shortest distance across 2.00 Å (Rh–F, the film's atom first); contacts within 1.17 times their covalent radii and 0.7 Å of both atoms' shortest: Rh–F 5.6 per nm² at 2.00–2.02 Å, F–Sn 2.8 per nm² at 2.13 Å, F–Ba 2.8 per nm² at 2.49 Å", "structure": {"cell_A": [[4.88, 0.0, 0.0], [0.0, 7.32, 0.0], [0.0, 0.0, 56.0]], "symbols": "F F F Ba Sn F F F F F F Ba Sn F F F F F F Ba Sn F F F F F F Ba Sn F F F F F F Ba Sn F F F F F F Ba Sn F F F F F Rh Rh F F F F F F Rh Rh F F F F F F Rh Rh F F F F F F Rh Rh F F F F F F Rh Rh F F F F F F Rh Rh F F F F F F Rh Rh F F F F F F Rh Rh F F F F F F Rh Rh F F F F", "substrate_atoms": 48, "positions_from_the_learned_potential_A": [[3.31, 6.94, 6.58], [0.23, 1.64, 7.57], [0.68, 5.9, 7.84], [1.84, 3.64, 8.52], [4.23, 7.31, 8.22], [2.71, 1.14, 8.89], [3.2, 5.86, 9.21], [4.19, 3.31, 9.78], [0.08, 0.35, 10.05], [0.94, 5.15, 10.75], [1.54, 2.56, 11.08], [2.45, 7.31, 11.5], [4.86, 3.66, 11.62], [3.28, 4.74, 12.1], [3.93, 2.16, 12.47], [4.81, 6.9, 12.95], [0.68, 4.08, 13.41], [1.56, 1.5, 13.89], [2.18, 6.23, 14.25], [3.05, 3.66, 14.76], [0.61, 0.0, 14.76], [3.91, 1.09, 15.28], [4.54, 5.82, 15.64], [0.54, 3.24, 16.12], [1.29, 0.42, 16.58], [2.17, 5.16, 17.06], [2.79, 2.57, 17.42], [3.66, 0.0, 17.93], [1.22, 3.66, 17.93], [4.52, 4.75, 18.45], [0.27, 2.16, 18.81], [1.15, 6.9, 19.29], [1.9, 4.08, 19.75], [2.74, 1.52, 20.3], [3.41, 6.26, 20.61], [4.28, 3.63, 21.13], [1.81, 7.3, 21.1], [0.23, 1.06, 21.61], [0.89, 5.78, 21.94], [1.71, 3.18, 22.72], [2.41, 0.36, 22.97], [3.44, 5.12, 23.23], [3.94, 2.57, 23.83], [4.78, 7.32, 24.19], [2.53, 3.84, 24.43], [0.85, 4.8, 24.67], [1.47, 2.29, 25.45], [3.01, 5.73, 25.6], [3.61, 2.77, 49.42], [0.78, 6.44, 49.42], [2.18, 7.06, 48.34], [2.21, 3.4, 48.34], [2.98, 5.24, 48.45], [1.41, 1.58, 48.44], [0.55, 4.14, 47.46], [3.84, 0.48, 47.46], [1.41, 6.71, 46.58], [2.99, 3.05, 46.58], [4.63, 3.76, 45.71], [4.64, 0.11, 45.71], [0.54, 1.94, 45.72], [3.85, 5.6, 45.72], [3.01, 0.8, 44.85], [1.39, 4.46, 44.85], [3.85, 3.39, 43.92], [0.55, 7.05, 43.92], [2.2, 0.43, 43.08], [2.2, 4.09, 43.08], [2.99, 5.92, 43.08], [1.41, 2.26, 43.08], [0.55, 4.8, 42.23], [3.84, 1.13, 42.23], [1.41, 0.07, 41.3], [2.99, 3.73, 41.3], [4.64, 4.43, 40.46], [4.64, 0.77, 40.46], [0.55, 2.6, 40.46], [3.85, 6.26, 40.46], [2.99, 1.48, 39.61], [1.4, 5.13, 39.61], [3.85, 4.06, 38.68], [0.55, 0.41, 38.68], [2.2, 1.11, 37.84], [2.2, 4.77, 37.84], [2.99, 6.6, 37.84], [1.41, 2.94, 37.84], [0.55, 5.47, 36.99], [3.84, 1.81, 36.99], [1.41, 0.74, 36.06], [2.99, 4.4, 36.06], [4.64, 5.1, 35.22], [4.64, 1.45, 35.22], [0.55, 3.27, 35.22], [3.85, 6.94, 35.22], [2.99, 2.15, 34.37], [1.4, 5.81, 34.37], [3.85, 4.74, 33.44], [0.55, 1.08, 33.44], [2.2, 1.78, 32.6], [2.2, 5.44, 32.6], [2.99, 7.27, 32.6], [1.41, 3.61, 32.59], [0.55, 6.15, 31.75], [3.84, 2.49, 31.75], [1.39, 1.41, 30.83], [3.01, 5.06, 30.83], [4.64, 5.78, 29.98], [4.63, 2.12, 29.97], [0.54, 3.94, 29.99], [3.85, 0.28, 29.94], [2.98, 2.81, 29.11], [1.4, 6.53, 29.14], [3.84, 5.37, 28.22], [0.56, 1.73, 28.21], [2.17, 2.49, 27.34], [2.2, 6.14, 27.38], [2.99, 0.66, 27.2], [1.38, 4.31, 27.39], [0.65, 6.88, 26.53], [3.58, 3.31, 26.22]], "relaxed_positions_A": [[3.31, 6.94, 6.58], [0.23, 1.64, 7.57], [0.68, 5.9, 7.84], [1.84, 3.64, 8.52], [4.23, 7.31, 8.22], [2.71, 1.14, 8.89], [3.2, 5.86, 9.21], [4.19, 3.31, 9.78], [0.08, 0.35, 10.05], [0.94, 5.15, 10.75], [1.54, 2.56, 11.08], [2.45, 7.31, 11.5], [4.86, 3.66, 11.62], [3.28, 4.74, 12.1], [3.93, 2.16, 12.47], [4.81, 6.9, 12.95], [0.68, 4.08, 13.41], [1.56, 1.5, 13.89], [2.18, 6.23, 14.25], [3.05, 3.66, 14.76], [0.61, 0.0, 14.76], [3.91, 1.09, 15.28], [4.54, 5.82, 15.64], [0.54, 3.24, 16.12], [1.29, 0.42, 16.58], [2.17, 5.16, 17.06], [2.79, 2.57, 17.42], [3.66, 0.0, 17.93], [1.22, 3.66, 17.93], [4.52, 4.75, 18.45], [0.27, 2.16, 18.81], [1.15, 6.9, 19.29], [1.9, 4.08, 19.75], [2.74, 1.52, 20.29], [3.41, 6.26, 20.6], [4.29, 3.63, 21.14], [1.81, 7.3, 21.1], [0.23, 1.06, 21.59], [0.88, 5.79, 21.93], [1.71, 3.2, 22.71], [2.4, 0.37, 22.96], [3.43, 5.13, 23.2], [3.93, 2.59, 23.8], [4.76, 7.33, 24.17], [2.52, 3.86, 24.41], [0.83, 4.8, 24.64], [1.47, 2.3, 25.41], [2.99, 5.74, 25.56], [3.6, 2.79, 49.36], [0.77, 6.45, 49.36], [2.17, 7.07, 48.28], [2.2, 3.41, 48.28], [2.97, 5.25, 48.39], [1.4, 1.59, 48.38], [0.54, 4.16, 47.4], [3.83, 0.5, 47.4], [1.4, 6.72, 46.52], [2.98, 3.06, 46.52], [4.62, 3.78, 45.65], [4.63, 0.12, 45.65], [0.53, 1.95, 45.66], [3.84, 5.61, 45.66], [3.0, 0.82, 44.79], [1.38, 4.47, 44.79], [3.84, 3.4, 43.86], [0.54, 7.06, 43.86], [2.19, 0.44, 43.02], [2.19, 4.1, 43.02], [2.98, 5.93, 43.02], [1.4, 2.27, 43.02], [0.54, 4.81, 42.17], [3.83, 1.14, 42.17], [1.4, 0.08, 41.24], [2.98, 3.74, 41.24], [4.63, 4.44, 40.4], [4.63, 0.78, 40.4], [0.54, 2.61, 40.4], [3.84, 6.27, 40.4], [2.98, 1.49, 39.55], [1.39, 5.14, 39.55], [3.84, 4.08, 38.62], [0.54, 0.42, 38.62], [2.19, 1.12, 37.78], [2.19, 4.78, 37.78], [2.98, 6.61, 37.78], [1.4, 2.95, 37.78], [0.54, 5.49, 36.93], [3.83, 1.82, 36.93], [1.4, 0.76, 36.0], [2.98, 4.42, 36.0], [4.63, 5.12, 35.16], [4.63, 1.46, 35.16], [0.54, 3.29, 35.16], [3.84, 6.95, 35.16], [2.98, 2.17, 34.31], [1.39, 5.82, 34.31], [3.84, 4.75, 33.38], [0.54, 1.1, 33.38], [2.19, 1.8, 32.54], [2.19, 5.46, 32.54], [2.98, 7.29, 32.54], [1.4, 3.63, 32.54], [0.54, 6.16, 31.69], [3.83, 2.5, 31.69], [1.38, 1.41, 30.77], [2.99, 5.06, 30.77], [4.63, 5.78, 29.92], [4.62, 2.12, 29.92], [0.53, 3.95, 29.94], [3.84, 0.29, 29.89], [2.96, 2.81, 29.07], [1.4, 6.53, 29.11], [3.84, 5.37, 28.17], [0.55, 1.74, 28.16], [2.16, 2.49, 27.3], [2.19, 6.14, 27.35], [2.98, 0.66, 27.16], [1.37, 4.32, 27.36], [0.63, 6.89, 26.51], [3.57, 3.33, 26.19]], "largest_force_eV_per_A": 0.052}, "notes_on_the_results": {"warnings": ["The joined cell has rearranged, moving an atom of F in BaSnF₆ by 1.7 Å, and another search could end elsewhere."]}, "run_times": ["structure search with the learned potential PET-MAD and D3 (120 atoms): 377 s on 16 vCPUs (AMD EPYC).", "r²SCAN+rVV10 potentials and edges of a bulk crystal in our DFT code, 2 runs (8 atoms): 4 to 6 s each on 16 vCPUs (AMD EPYC).", "HSE06 band edges of a bulk crystal in our DFT code, 2 runs (8 atoms): 6 to 8 s each on 16 vCPUs (AMD EPYC).", "r²SCAN+rVV10 relaxation of a slab in our DFT code, 7 runs (48 to 120 atoms): 36 to 817 s each on 16 vCPUs (AMD EPYC, Intel Xeon).", "r²SCAN+rVV10 single point of a slab in our DFT code, 7 runs (48 to 120 atoms): 32 to 168 s each on 16 vCPUs (AMD EPYC, Intel Xeon)."]}